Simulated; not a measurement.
{"property": "segregation of a dopant, solute or vacancy to a planar fault", "host": "Si", "host_structure": "diamond-cubic", "fault": "intrinsic stacking fault on (1 1 1)", "guest": "interstitial Li, at a charge of +1", "series": ["Interstitials at the intrinsic stacking fault on (1 1 1) in diamond-cubic Si"], "definition": "A segregation energy is that of the cell with the guest at a site, less that with it at the reference, 11.4 Å from the fault's middle. A negative one means that the fault binds the guest. The cell has a uniform background of opposite charge, and no free carriers. The record is for this charge alone, which needn't be the stable one.", "method": "r²SCAN in VASP 6.6.1, with plane waves and PAW, in a fixed periodic cell of 192 sites, in which the faults lie 25 Å apart and the guest 13.3 Å from its images. The learned potential PET-MAD, which knows no charge, relaxed 17 starts, in the empty spheres and bonds near the fault and far from it. r²SCAN relaxed every atom from 11 starts, among them the potential's lowest forms, shaken and without symmetry. It took the PAW files Si and Li_sv, and our own optimiser moved the atoms. Any Bader charges are critic2's, on VASP's grid, and any moments are within the PAW spheres. The plane waves had a cutoff of 520 eV, with Gaussian smearing of 0.01 eV, and energies are taken to zero width. The k-mesh was 2×2×1, shifted off Γ. Each final structure was run with and without spin, unless it had closed shells and a gap of over 0.4 eV, and the lower state kept. HSE06 and PBEsol repeated the main sites as single points on r²SCAN's structures, at 520 and 520 eV. The structures were scaled by 0.999 for PBEsol, which brings the pure host to that functional's own volume. HSE06 began from r²SCAN's spin, at the one k-point (¼, ¼, ¼) and with a coarser grid for the orbitals, and its energies add r²SCAN's change from those to its own mesh and grid. There is no spin–orbit coupling, and no vibration or temperature. Neighbours are listed out to 2.87 Å, or to 1.22 times the nearest one's distance if that is more. The clean fault's and the perfect crystal's values are from smaller cells, with their own meshes and cutoffs. VASP's warning BRMIX is harmless where it comes from starting a charged cell with neutral atoms' densities.", "known_errors": "No segregation energy has been checked against a measurement. Wider or longer cells moved ten guests' energies by 0.003 eV (3%) on average, and at most by 0.019. A search with about three times the starts, and harder shakes, changed one of 32 cases drawn at random by over 0.01 eV: an interstitial H, by 0.08. None of those guests had a lone pair. Any checks and tests that are quoted were made in another program, our DFT code, on like cells. On 33 cases in semiconductors, the two programs' segregation energies differed on average by 0.005 eV (2%) in r²SCAN and 0.004 (2%) in HSE06, and at most by 0.04 of 1.5 eV.", "segregation_energy_on_the_lowest_site_found_in_the_fault's_own_layers_eV": {"r2SCAN": -0.146, "HSE06": -0.129, "PBEsol": -0.153}, "agreement": "The methods agree on the sign. They span 0.024, or 17% of their mean size.", "sites": [{"height_ang": -1.58, "segregation_energy_eV": {"r2SCAN": -0.146, "HSE06": -0.129, "PBEsol": -0.153}, "r2SCAN": {"neighbours_ang": "5 Si at 2.576, 1 Si at 2.580, 2 Si at 2.978, 4 Si at 2.983", "bader_charge_e": 0.9, "gap_on_a_mesh_that_misses_the_band_edges_eV": 1.0}}, {"height_ang": -4.35, "segregation_energy_eV": {"r2SCAN": -0.013}, "r2SCAN": {"neighbours_ang": "4 Si at 2.438, 3 Si at 2.737, 3 Si at 2.745", "bader_charge_e": 0.8, "gap_on_a_mesh_that_misses_the_band_edges_eV": 0.98}}, {"height_ang": -5.12, "segregation_energy_eV": {"r2SCAN": -0.008}, "r2SCAN": {"neighbours_ang": "3 Si at 2.438, 1 Si at 2.441, 2 Si at 2.735, 3 Si at 2.741, 1 Si at 2.746", "bader_charge_e": 0.8, "gap_on_a_mesh_that_misses_the_band_edges_eV": 0.97}}, {"height_ang": -10.63, "segregation_energy_eV": {"r2SCAN": 0.0}, "r2SCAN": {"neighbours_ang": "3 Si at 2.436, 1 Si at 2.442, 3 Si at 2.736, 3 Si at 2.745", "bader_charge_e": 0.8, "gap_on_a_mesh_that_misses_the_band_edges_eV": 0.92}}, {"height_ang": -11.4, "role": "the reference", "stands_at_eV": 0.0, "r2SCAN": {"neighbours_ang": "1 Si at 2.432, 3 Si at 2.439, 1 Si at 2.733, 4 Si at 2.740, 1 Si at 2.748", "bader_charge_e": 0.8, "gap_on_a_mesh_that_misses_the_band_edges_eV": 0.92}}], "clean_fault_r2SCAN": {"energy_mJ_per_m2": 55.2, "expansion_along_the_normal_ang": 0.042, "volume_for_each_site_ang3": 20.16}, "perfect_crystal_r2SCAN": {"space_group": "Fd-3m (227)", "unstrained_cell_to_which_the_indices_refer": {"a_ang": 5.44, "b_ang": 5.44, "c_ang": 5.44, "alpha": 90.0, "beta": 90.0, "gamma": 90.0}, "bulk_modulus_at_fixed_shape_and_sites_GPa": 98, "unstrained_gap_on_its_own_denser_mesh_eV": 0.78}, "structures_r2SCAN": {"about": "The atoms are those nearest the guest, in Å from it, with z along the fault's normal.", "cell_ang": [[11.54, -6.663, 0.0], [0.0, 13.325, 0.0], [0.0, 0.0, 25.168]], "at_a_height_of_-1.58_ang": ["Li 0.000 0.000 0.000", "Si 0.003 -2.274 -1.205", "Si -1.969 1.141 -1.204", "Si 0.003 -2.275 1.208", "Si -1.969 1.141 1.209", "Si 1.973 1.140 -1.204", "Si 1.974 1.140 1.208", "Si -1.927 -1.111 -1.977", "Si 1.932 -1.112 -1.977", "Si -1.927 -1.112 1.984", "Si 0.002 2.231 -1.977", "Si 1.932 -1.112 1.984", "Si 0.003 2.230 1.984"], "at_the_reference": ["Li 0.000 0.000 0.000", "Si 0.000 -2.291 -0.816", "Si -0.001 0.008 2.437", "Si -1.989 1.156 -0.815", "Si 1.988 1.156 -0.815", "Si -0.001 -2.230 1.580", "Si -1.936 -1.110 -1.588", "Si 1.935 -1.110 -1.589", "Si 1.936 1.127 1.580", "Si -1.938 1.127 1.580", "Si -0.001 2.243 -1.588"]}, "run_times": ["r²SCAN relaxation of the perfect crystal, in VASP (2 atoms): 40 s on 16 vCPUs (AMD EPYC).", "r²SCAN relaxation of a fault, with single points of it and of the perfect crystal, in VASP (16 atoms): 158 s on 32 vCPUs (AMD EPYC).", "a search of a guest's sites and forms on the learned potential PET-MAD (192 atoms): 124 s on 16 vCPUs (AMD EPYC).", "r²SCAN runs of the wide cell without a guest, in VASP, 2 runs (192 atoms): 737 to 1,831 s each on 32 vCPUs (AMD EPYC).", "r²SCAN relaxation and single point of a guest at one site, in VASP, 11 runs (193 atoms): 2,520 to 19,141 s each on 32 vCPUs (AMD EPYC, Intel Xeon).", "HSE06 single points on r²SCAN's structures, in VASP, 2 runs (193 atoms): 1,599 to 2,791 s each on 32 vCPUs (AMD EPYC).", "PBEsol search for the perfect crystal's volume, in VASP (2 atoms): 10 s on 16 vCPUs (Intel Xeon).", "PBEsol single points on r²SCAN's structures, in VASP, 2 runs (193 atoms): 301 to 370 s each on 32 vCPUs (AMD EPYC)."]}